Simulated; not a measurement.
{"reaction": "ReF6 + Al(N(CH3)2)3 → Re(N(CH3)2)F5 + Al(N(CH3)2)2F", "what": "Exchange of ligands in the gas: F on Re changes places with N(CH3)2 on the Al of Al(N(CH3)2)3.", "about": "One reaction of two uncharged molecules in the gas. The first is a precursor for atomic layer or chemical vapour deposition, a fragment of one or the product of its earlier exchanges, and the other a co-reactant, etchant, by-product or radical that it may meet. Such reactions run where doses overlap, and are only analogues of those on a surface. The reaction was listed by rule, so the same pair may react faster in another way, and its molecules may never have been made. Each is taken as a monomer, though some, such as BH3 and many of Al's, dimerise. Formulas show which atoms are joined, and no multiple bonds.", "method": {"program": "PySCF 2.15.1, in Gaussian basis sets with density fitting. Elements beyond Kr have scalar-relativistic core potentials, and lighter ones no relativity.", "search": "The learned potential OrbMol-v2 searched each molecule's shapes, conformers and spins. It sought the path from random guesses with the bonds half made, and by drawing the free molecules together, and followed each saddle down on both sides. Isomers of one complex are taken to interconvert freely.", "structures": "The lowest few forms of each molecule and the lowest path's saddles were relaxed in ωB97X-D3(BJ), in def2-TZVP with def2-SVP on C and H. So were that path's intermediates, and the reactants' complex and the deepest one where the potential binds them by over 34 kJ/mol, in one whole spin. That functional also gave the harmonic vibrations (by finite differences), the dipoles, the Mayer bond orders and the Hirshfeld charges, whose free atoms are spherical, spin-restricted Hartree–Fock ones.", "energies": "Single points on those structures in def2-TZVPD, with no counterpoise correction. ωB97M-V is the main method, and each molecule has the spin that is lowest in it. Open shells are unrestricted, and so is a singlet saddle, pair's complex or molecule with a partly filled d shell, where ωB97X-D3(BJ) finds that lower. Those states were tested for stability only in that functional, from which the others start. The d⁰ molecules of Cr, Ru and Os were tested too, unless a doubt says otherwise, but are taken as open shells only where all four functionals prefer that by 8 kJ/mol or more, since exact exchange favours it. Other singlet molecules are restricted and untested. r²SCAN has no exact exchange, and usually puts barriers too low. Spin–orbit coupling is left out, but for the levels of free O, OH and halogen atoms, which are from separate first-order PBE0 runs in our DFT code.", "thermal_terms": "Ideal gases at 1 bar, of rigid rotors with unscaled harmonic vibrations, each in one conformer. The entropy of modes under about 100 cm⁻¹ is damped by Grimme's formula. All the methods share these terms."}, "known_errors": ["Against measurements on small molecules, ωB97M-V missed three of our five marks. Its reaction enthalpies are off by 7 kJ/mol on average (8%) in 27 cases with no transition metal, which passed, and by 20 (24%) in 14 with one, which missed. Its 16 rates of abstraction are off threefold on average, which passed. Its 12 other rates are off twentyfold, and their changes between like cases by 106%, which missed. The worst are its only two of transition metals: Ti(NMe2)4 with NH3 is ten million times too slow, for no known reason, and Fe(CO)4 with H2, which changes spin, 20,000 times too fast. Its 20 activation energies are off by 7 kJ/mol (42%), which missed. In that order CCSD(T), which lacks that Ti case, is off by 6%, 16%, elevenfold, eightfold and 21%. Four more cases have no calculated rate. Nearly all the rates are of silanes and germanes, and none is of Mo, W, Ru, Rh or Ir, nor of an exchange between centres, a silylation, an addition to an oxo or a transfer of O.", "In 47 random cases with a rate, most of them small, a separate search from other random starts gave one over ten times higher in 1 (2%), by 300,000 times, and over ten times lower in 2.", "DFT refines only the potential's lowest saddle for a stage, unless that fails. "], "molecules": {"ReF6": {"spin": "doublet", "reacting_bonds": ["Re–F 1.82 Å, order 1.07"], "charges_e": ["Re +0.92"], "dipole_D": 0.0, "symmetry_number": 24}, "Al(N(CH3)2)3": {"spin": "singlet", "reacting_bonds": ["Al–N 1.78 Å, order 1.11"], "charges_e": ["Al +0.58"], "dipole_D": 0.0, "symmetry_number": 6}, "Re(N(CH3)2)F5": {"spin": "doublet", "reacting_bonds": ["Re–N 1.89 Å, order 1.39"], "charges_e": ["Re +0.80"], "dipole_D": 6.98, "symmetry_number": 2}, "Al(N(CH3)2)2F": {"spin": "singlet", "reacting_bonds": ["Al–F 1.66 Å, order 1.05"], "charges_e": ["Al +0.64"], "dipole_D": 2.02, "symmetry_number": 2}}, "reaction_enthalpy_at_298_K_kJ_mol": {"ωB97M-V": -180.4, "PW6B95-D3(BJ)": -188.6, "PBE0-D3(BJ)": -184.1, "r²SCAN-D4": -180.9, "range": "8.2 kJ/mol, 4% of their mean size", "signs": "agree"}, "of_which_zero_point_kJ_mol": 3.1, "reaction_entropy_at_298_K_J_mol_K": 32.3, "ωB97M-V_reaction_free_energy_at_1_bar_kJ_mol": {"100 °C": -191.9, "200 °C": -194.4, "300 °C": -196.8, "400 °C": -199.1}, "paths": [{"whole_spin": "doublet", "tries": 264, "path": "The lowest found, which DFT didn't confirm whole, so it has no rate. A lower one may exist.", "stages": [{"no_saddle_in_DFT": "The potential has one between the reactants' complex and an intermediate with both the old and the new bonds. Its run crashed, or ran out of time or memory."}, {"saddle_between": "an intermediate with both the old and the new bonds and the products' complex, by descents on the potential, whose saddle is like this one", "imaginary_mode_cm-1": "130i", "enthalpy_over_the_free_reactants_at_298_K_kJ_mol": {"ωB97M-V": -144.0, "PW6B95-D3(BJ)": -155.4, "PBE0-D3(BJ)": -140.1, "r²SCAN-D4": -165.0, "range": "24.9 kJ/mol, 16% of their mean size", "signs": "agree"}, "of_which_zero_point_kJ_mol": 13.3, "entropy_at_298_K_J_mol_K": -206.0, "parting": ["Re–F 2.50 Å, order 0.20", "Al–N 2.05 Å, order 0.45"], "forming": ["Re–N 2.05 Å, order 0.94", "Al–F 1.72 Å, order 0.81"], "charge_on_the_first_reactants_atoms_e": -0.17, "spin_on_them": 0.99, "structure_Å": "Re 0.00 0.00 0.00; F 1.43 1.42 1.49; F 0.30 -1.02 -1.53; F -0.57 -1.54 0.86; F -1.64 0.04 -0.89; F -0.92 0.93 1.26; F 0.54 1.50 -0.93; Al 2.28 0.07 2.14; C 1.50 -2.17 3.77; H 1.66 -2.23 4.87; H 0.64 -2.83 3.54; H 2.39 -2.61 3.29; N 1.28 -0.81 3.33; C 0.14 -0.21 3.99; H 0.26 -0.22 5.09; H -0.81 -0.74 3.76; H 0.01 0.84 3.68; C 2.86 -0.21 -0.68; H 2.63 -0.58 -1.69; H 3.87 -0.55 -0.39; H 2.84 0.89 -0.68; N 1.89 -0.74 0.30; C 2.03 -2.21 0.35; H 3.07 -2.44 0.63; H 1.35 -2.63 1.10; H 1.81 -2.65 -0.63; C 4.80 -0.48 3.31; H 5.31 0.20 4.02; H 5.59 -1.11 2.85; H 4.14 -1.14 3.90; N 4.04 0.25 2.32; C 4.85 1.21 1.60; H 5.62 0.72 0.97; H 5.38 1.89 2.29; H 4.23 1.84 0.94"}], "lowest_complexes_found": [{"what": "the products' complex", "enthalpy_over_the_free_reactants_at_298_K_kJ_mol": {"ωB97M-V": -250.8, "PW6B95-D3(BJ)": -262.5, "PBE0-D3(BJ)": -251.8, "r²SCAN-D4": -274.7, "range": "23.9 kJ/mol, 9% of their mean size", "signs": "agree"}, "entropy_at_298_K_J_mol_K": -150.9, "parting": ["Re–F 3.52 Å, order 0.00", "Al–N 3.58 Å, order 0.00"], "forming": ["Re–N 1.90 Å, order 1.35", "Al–F 1.69 Å, order 0.94"], "other_bonds_between_the_two": ["F–Al 1.95 Å, order 0.38"], "charge_on_the_first_reactants_atoms_e": -0.34, "spin_on_them": 1.37}, {"what": "the reactants' complex", "enthalpy_over_the_free_reactants_at_298_K_kJ_mol": {"ωB97M-V": -190.6, "PW6B95-D3(BJ)": -201.6, "PBE0-D3(BJ)": -192.7, "r²SCAN-D4": -188.6, "range": "13.0 kJ/mol, 7% of their mean size", "signs": "agree"}, "entropy_at_298_K_J_mol_K": -143.7, "parting": ["Re–F 2.08 Å, order 0.35", "Al–N 1.86 Å, order 0.81"], "forming": ["Re–N 4.12 Å, order 0.00", "Al–F 1.78 Å, order 0.64"], "charge_on_the_first_reactants_atoms_e": -0.42, "spin_on_them": 1.99}, {"what": "an intermediate with both the old and the new bonds", "enthalpy_over_the_free_reactants_at_298_K_kJ_mol": {"ωB97M-V": -151.8, "PW6B95-D3(BJ)": -151.6, "PBE0-D3(BJ)": -139.9, "r²SCAN-D4": -154.9, "range": "15.0 kJ/mol, 10% of their mean size", "signs": "agree"}, "entropy_at_298_K_J_mol_K": -195.2, "parting": ["Re–F 2.14 Å, order 0.41", "Al–N 1.99 Å, order 0.56"], "forming": ["Re–N 2.11 Å, order 0.81", "Al–F 1.78 Å, order 0.64"], "charge_on_the_first_reactants_atoms_e": -0.14, "spin_on_them": 1.0}]}], "doubts": ["An open 5d shell has strong spin–orbit coupling, which is left out, and can move these energies by tens of kJ/mol.", "Some of these results are doubtful; see the notes after them."], "notes_on_the_results": {"doubts": ["A complex mixes spins (⟨S²⟩ is 0.96 in ωB97M-V, for 0.75), so one determinant describes it poorly, and nothing was projected out.", "A complex mixes spins (⟨S²⟩ is 1.76 in ωB97M-V, for 0.75), so one determinant describes it poorly, and nothing was projected out."]}, "run_times": ["search over shapes, conformers and spins, with the learned potential OrbMol-v2, 3 runs (7 to 20 atoms): 22 to 49 s each on 4 vCPUs (AMD EPYC, Intel Xeon).", "ωB97X-D3(BJ) relaxations and vibrations, and single points in four functionals, in PySCF, 2 runs (7 to 28 atoms): 1,198 to 1,302 s each on 16 vCPUs (AMD EPYC).", "search over shapes, conformers and spins, with the learned potential OrbMol-v2 (28 atoms): 123 s on 16 vCPUs (AMD EPYC).", "ωB97X-D3(BJ) relaxations and vibrations, and single points in four functionals, in PySCF, 2 runs (15 to 20 atoms): 693 to 2,067 s each on 8 vCPUs (AMD EPYC).", "search for a reaction's path, with the learned potential OrbMol-v2, 2 runs (35 atoms): 1,691 to 1,839 s each on 16 vCPUs (Intel Xeon).", "a saddle search in PySCF, with no result as it passed its time limit: 60,004 s on 32 vCPUs (AMD EPYC).", "a saddle search in PySCF, with no result as it passed its time limit: 60,004 s on 60 vCPUs (Intel Xeon).", "ωB97X-D3(BJ) saddle search and vibrations, and single points in four functionals, in PySCF (35 atoms): 16,467 s on 32 vCPUs (AMD EPYC).", "ωB97X-D3(BJ) relaxation of a complex, its vibrations, and single points in four functionals, in PySCF, 3 runs (35 atoms): 18,857 to 30,839 s each on 32 vCPUs (AMD EPYC)."]}